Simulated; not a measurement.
{"formula": "FeV4S8", "space_group": "P6_3/mmc", "property": "magnetic ground state among collinear orders", "method": {"name": "r²SCAN", "program": "dft", "known_error": "On metals of V to Ni other than oxides and halides in our tests, it told rightly whether a magnet has a net moment or is an antiferromagnet in 82 of 96, made strong magnets' net moments 14% too large on average, and gave moments to 13 of 22 that have no magnetic order. Its competing phases and elements may have used any of our builds. Put on one zero, their energies agreed within 0.13 meV per atom in nine of ten, but about one magnetic run in fifty ended in another state."}, "notes": ["The moments are spins alone, and a site's is that within a sphere whose radius is about 0.4 of its atom's shortest bond.", "A label such as V1 counts that element's sites, in the structure's order.", "Plain r²SCAN's moments in the antiferromagnetic metals that we tested were about right where the measured ones are large, but 1 to 2 μB too high where those are about 2 μB or less. Plain r²SCAN also gives moments, small or large, to many metals that have no magnetic order."], "caution": "Some of these results are doubtful; see the notes after them.", "structure": {"cell": {"a": 6.414, "c": 12.116}, "sites": [["Fe", "2a", 0, 0, 0], ["V", "2b", 0, 0, 0.25], ["V", "6h", 0.4938, 0.9876, 0.25], ["S", "4f", "1/3", "2/3", 0.1267], ["S", "12k", 0.1665, 0.333, 0.6296]], "relaxed_in": "r²SCAN", "starting_structure": "a guess, made by putting other elements into another crystal's structure, and relaxing or resizing it with learned potentials"}, "values": {"magnetic_order": "antiferromagnetic", "kind_of_order_is_decided_in_this_method": true, "net_moment_μB_per_formula_unit": 0.0, "site_moments_μB": {"Fe": [3.18, -3.18], "V1": [0.52, -0.52], "V2": [0.8, -0.8, 0.4, -0.4], "S1": [0.04, -0.04], "S2": [0.06, -0.06, 0.0]}, "list_of_orders": [{"order": "the ground state's order (spins opposed in all of the Fe–Fe pairs at 6.02 Å and 2/3 at 6.43 Å)", "energy_meV_per_magnetic_atom": -14.3}, {"order": "spins opposed in all of the Fe–Fe pairs at 6.02 Å and none at 6.43 Å", "energy_meV_per_magnetic_atom": -11.0}, {"order": "spins opposed in none of the Fe–Fe pairs at 6.02 Å and 2/3 at 6.43 Å", "energy_meV_per_magnetic_atom": -5.7}, {"order": "parallel spins on Fe with V2 opposed (0.3 to 0.8 μB on V)", "energy_meV_per_magnetic_atom": 0}]}, "ground_state": {"method": "r²SCAN", "program": "dft", "energy_above_hull_meV_per_atom": 54}, "notes_on_the_results": {"notes": ["By their coarse meshes of k-points, the list's energies can be several meV off.", "Another structure of this formula, one built by analogy in space group P-1, lies 33 meV per atom below the crystal.", "Spins are opposed in half of the Fe–V1 pairs at 3.03 Å and in none of the V2–V2 pairs at 3.09 Å.", "This is the lowest state found from 95 collinear starts. The list's distances and energies, per magnetic atom, are from rougher runs with fewer k-points, on one structure close to the final one. With the two compared states relaxed and with the full k-points, this state lies 17.6 meV per magnetic atom below the state whose large Fe spins are parallel. The list leaves out further states, from −3.0 up. The atoms that count as magnetic here are all of the Fe and 3/4 of the V.", "In its magnetic order, a distortion shifts atoms by up to 0.06 Å, which is averaged out in the structure that is given. Before that averaging, Fe has 6 S (2 at 2.41, 3 at 2.43 and 1 at 2.45 Å); 1/3 of V2 has 6 S at 2.31 to 2.39 Å and 2/3 has 6 S at 2.33 to 2.41 Å.", "The ground state's bands, in r²SCAN, touch or overlap only slightly, and that functional can close a real gap."]}}